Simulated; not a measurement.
{"property": "nucleation of a metal on a surface: a small cluster, flat against heaped", "metal": "In", "atoms": 6, "substrate": "Si(111), with one CH₃ on each top Si atom", "series": ["In clusters on Si(111), with one CH₃ on each top Si atom, by the number of atoms", "Clusters of 6 atoms on Si(111), with one CH₃ on each top Si atom, by the metal", "Clusters of 6 In atoms, by the substrate"], "slab": "The slab was cut from the bulk crystal, with 3 bilayers and an H-capped back. The lowest bilayer and its H are held. Its cell has 99 atoms. A cluster on top may be only metastable, and bindings can't be compared between metals here.", "method": "Plane-wave PAW DFT, with a dipole correction, a 2×2 k-mesh and 0.03 eV of Gaussian smearing, from which the energies are extrapolated to none. r²SCAN+rVV10 (cutoff 510 eV) chose the structures. PBEsol (510 eV) and rev-vdW-DF2 (510 eV) relaxed those again wherever they give a value, with no wider search. All are on r²SCAN+rVV10's lattice. HSE06+D3(BJ) (510 eV) gives single points on r²SCAN+rVV10's structures. In the DFT code each final energy had a search for lower electronic states with collinear spins, which doesn't try every magnetic order. There is no spin–orbit, zero-point or thermal term, and no vibrations were calculated. The free atom is in each method's lowest state, which needn't be the real atom's.", "search": "The learned potentials PET-MAD-S v1.6.0 and PET-OMat-S v1.0.0 (with D3) and a third one relaxed 490 random, grown and altered starts, and any that split or came within 4.3 Å of its periodic image was dropped. r²SCAN+rVV10 at 450 eV on a 1×1 k-mesh shifted off Γ began to relax 22 of their low structures, and went on with 7, of which 4 had the full settings. A potential also chose some of the relaxations' steps, but every structure here ends on DFT's own forces (at most 0.06 eV/Å, or 0.08 in the other relaxed methods).", "definitions": "A cluster is heaped if an atom sits on top of others, or stands over 1.2 Å above one and clearly further from the slab, so an upright one counts. Any other is called flat, and can be tilted, puckered or even three-dimensional. Either may be a saddle. One under which a bond of the slab has parted counts apart, as reacted. Reactions, alloying and defects weren't searched for. But for their difference, the energies are of the lower of flat and heaped, and a positive binding is a gain.", "known_errors": "This method missed our own marks against measurements. In r²SCAN+rVV10, dimers' binding on metals had a median error of 47% (0.09 eV; always guessing the measured median gives 34%), too strong in 6 of 14, with the right sign in 10 of 11 changes over 0.1 eV. Lone atoms' binding, nearly all on metals, had a median error of 26% (0.53 eV; always guessing the measured median gives 15%), too strong in 21 of 26, with the right sign in 48 of 62 changes over 0.1 eV. Whether the flat cluster of six is the lower gave the observed wetting in 50 of 59 pairs, and wrongly said 'wets' in 9 and 'does not wet' in 0, while guessing that metals alone are wetted gets 50. No nitride, silica or passivated face was among these. A search of twice the effort from another seed, on 25 random pairs of this sort, ended over 0.1 eV lower for 8 of 129 structures and as much higher for 1 (by at most 1.2 eV, or 11% of that one's binding against free atoms). It found 6 forms that the first hadn't, and missed 3. With a denser mesh (and a metal one layer thicker) or a wider sheet, the binding per atom of 12 clusters of four against free atoms moved by at most 0.09 eV (2%). Heaped less flat moved by at most 0.11 eV (10% of its mean size), but for one case whose new search missed the lowest heap, by 2.0 eV.", "energies_eV": {"heaped less flat, for the whole cluster (positive if flat is lower)": {"r²SCAN+rVV10": -0.34, "PBEsol": -0.38, "rev-vdW-DF2": -0.16, "HSE06+D3(BJ)": -0.15}, "binding per atom, against lone adatoms": {"r²SCAN+rVV10": 1.42, "PBEsol": 1.54, "rev-vdW-DF2": 1.35, "HSE06+D3(BJ)": 1.27}, "binding of the last atom, against a lone adatom": {"r²SCAN+rVV10": 2.25, "PBEsol": 2.44, "rev-vdW-DF2": 2.08}, "binding per atom, against free atoms": {"r²SCAN+rVV10": 1.7, "PBEsol": 1.76, "rev-vdW-DF2": 1.6, "HSE06+D3(BJ)": 1.65}, "binding against two clusters, of 4 and 2 atoms": {"r²SCAN+rVV10": 2.6, "PBEsol": 3.03, "rev-vdW-DF2": 2.47, "HSE06+D3(BJ)": 2.17}, "binding against two clusters, of 3 and 3 atoms": {"r²SCAN+rVV10": 3.1, "PBEsol": 3.5, "rev-vdW-DF2": 2.96}}, "agreement_on_the_sign": {"heaped less flat, for the whole cluster (positive if flat is lower)": "all 4 methods agree", "binding per atom, against lone adatoms": "all 4 methods agree"}, "structures_in_r²SCAN+rVV10": {"surface_cell_ang": [[11.53, 0.0], [-5.77, 9.99]], "flat": {"shape": "planar", "raised_atoms": 0, "distances_between_neighbours_ang": [2.83, 2.83, 2.88, 2.9, 2.9, 2.91, 2.92, 3.8, 3.81], "each_atom's_nearest_in_the_slab_ang": ["H 3.55", "H 3.21", "H 3.19, H 3.37, H 3.57, C 3.60", "H 3.50", "H 3.20, H 3.36, C 3.62, H 3.63", "H 3.22"], "heights_over_the_clean_slab's_highest_atom_but_H_ang": [3.79, 3.58, 3.52, 3.81, 3.52, 3.49], "largest_move_of_a_slab_atom_but_H_ang": 0.03, "bader_charge_e": 0.12, "atoms'_Hirshfeld_moments_muB": [0.0, 0.1, 0.1, 0.0, -0.1, -0.1], "moment_of_the_cell_muB": 0.0, "highest_filled_and_lowest_empty_level_on_the_mesh_from_the_vacuum_eV": [-4.35, -3.75], "binding_within_the_cluster_lifted_off_and_frozen_eV": 9.03, "binding_of_that_frozen_cluster_to_the_slab_eV": 0.83, "distance_to_its_periodic_image_ang": 4.8, "atoms_from_its_middle_ang": ["In 0.60 -1.31 0.17", "In -3.01 -0.14 -0.04", "In -1.86 -2.81 -0.10", "In -0.60 1.32 0.19", "In 3.01 0.13 -0.10", "In 1.86 2.81 -0.13"], "nearest_slab_atoms_ang": ["H -2.38 -2.65 -3.24", "H 3.38 0.67 -3.23", "H -2.87 -0.37 -3.24", "H 1.26 2.23 -3.24", "H 2.88 2.93 -3.24", "H 1.46 3.99 -3.23", "H 3.17 -1.09 -3.23", "H -0.95 -3.69 -3.23", "H -0.45 0.66 -3.24", "C 1.87 3.05 -3.62", "H -4.30 0.66 -3.22", "H 0.95 -0.39 -3.24", "H -2.57 -4.41 -3.21", "C -1.97 -3.59 -3.62", "C 3.78 -0.27 -3.62", "H 4.79 -0.39 -3.22", "H -4.47 -1.10 -3.21", "H -0.66 -1.08 -3.24", "C -3.89 -0.27 -3.62"]}, "heaped": {"shape": "three-dimensional", "raised_atoms": 2, "distances_between_neighbours_ang": [2.87, 2.87, 2.88, 3.0, 3.0, 3.0, 3.0, 3.02, 3.03], "each_atom's_nearest_in_the_slab_ang": ["H 3.35", "H 3.31", "H 3.39", "H 5.84", "H 5.73", "H 3.25"], "heights_over_the_clean_slab's_highest_atom_but_H_ang": [3.54, 3.47, 3.47, 6.14, 6.06, 3.55], "largest_move_of_a_slab_atom_but_H_ang": 0.03, "bader_charge_e": 0.09, "atoms'_Hirshfeld_moments_muB": [0.3, 0.3, 0.3, 0.4, 0.4, 0.3], "moment_of_the_cell_muB": 2.0, "highest_filled_and_lowest_empty_level_on_the_mesh_from_the_vacuum_eV": [-4.17, -3.75], "binding_within_the_cluster_lifted_off_and_frozen_eV": 9.64, "binding_of_that_frozen_cluster_to_the_slab_eV": 0.56, "distance_to_its_periodic_image_ang": 7.5, "atoms_from_its_middle_ang": ["In 0.37 2.07 -0.83", "In -2.01 0.47 -0.90", "In -0.32 -2.04 -0.90", "In 1.15 0.78 1.77", "In -1.24 -0.83 1.69", "In 2.05 -0.44 -0.83"], "nearest_slab_atoms_ang": ["H 2.65 -0.25 -4.01", "H -1.17 -0.26 -4.02", "H 0.73 3.08 -4.00", "H 0.45 -0.95 -4.01", "H -1.67 -2.52 -3.99", "H 0.23 0.80 -4.01", "H -3.58 0.81 -3.99", "H 0.74 -3.58 -3.99", "H -3.39 -0.95 -3.99", "H -1.48 2.38 -3.99", "H 2.35 2.36 -3.99"]}}, "states_in_HSE06+D3(BJ)": {"flat": {"moment_of_the_cell_muB": 0.0, "highest_filled_and_lowest_empty_level_on_the_mesh_from_the_vacuum_eV": [-4.32, -3.62]}, "heaped": {"moment_of_the_cell_muB": 2.0, "highest_filled_and_lowest_empty_level_on_the_mesh_from_the_vacuum_eV": [-4.44, -3.55]}, "clean slab": {"band_edges_from_the_vacuum_on_a_3x3_mesh_through_Gamma_eV": [-4.23, -2.56]}, "D3's_part_of_heaped_less_flat_which_can_jump_with_coordination_eV": 0.38}, "lone_adatom": {"binding_against_the_free_atom_eV": {"r²SCAN+rVV10": 0.28, "PBEsol": 0.22, "rev-vdW-DF2": 0.25, "HSE06+D3(BJ)": 0.39}, "in_r²SCAN+rVV10": {"each_atom's_nearest_in_the_slab_ang": ["H 2.73, H 2.97, H 3.04"], "heights_over_the_clean_slab's_highest_atom_but_H_ang": [2.89], "largest_move_of_a_slab_atom_but_H_ang": 0.03, "bader_charge_e": 0.07, "atoms'_Hirshfeld_moments_muB": [0.8], "moment_of_the_cell_muB": 1.0, "highest_filled_and_lowest_empty_level_on_the_mesh_from_the_vacuum_eV": [-3.02, -2.87]}}, "free_atom's_unpaired_electrons": {"r²SCAN+rVV10": 1.0, "PBEsol": 1.0, "rev-vdW-DF2": 1.0, "HSE06+D3(BJ)": 1.0}, "clean_slab_in_r²SCAN+rVV10": {"band_edges_from_the_vacuum_on_a_3x3_mesh_through_Gamma_eV": [-3.96, -2.72]}, "other_runs": "Those of the lone adatom, the clean slab and the other references are in this pair's record of two atoms, and each smaller cluster's in its own.", "run_times": ["relaxations with a learned potential, and not DFT, 5 runs (105 atoms): 1 to 22 s each on one shared H100.", "search for a cluster's structures on the learned potential PET-MAD-S v1.6.0 (105 atoms): 667 s on 8 vCPUs (AMD EPYC).", "search for a cluster's structures on the learned potential PET-OMat-S v1.0.0 (105 atoms): 773 s on 8 vCPUs (AMD EPYC).", "r²SCAN+rVV10 points of a first look at a cluster, in the DFT code, 8 runs (105 atoms): 117 to 311 s each on 8 vCPUs (AMD EPYC, AMD EPYC 9755, Intel Xeon).", "r²SCAN+rVV10 points of a first look at a cluster (first steps chosen on PET-OMat-S v1.0.0, corrected to them), in the DFT code, 6 runs (105 atoms): 93 to 264 s each on 8 vCPUs (AMD EPYC, AMD EPYC 9755, Intel Xeon).", "r²SCAN+rVV10 points of a first look at a cluster (first steps chosen on PET-MAD-S v1.6.0, corrected to them), in the DFT code, 8 runs (105 atoms): 70 to 180 s each on 8 vCPUs (AMD EPYC, AMD EPYC 9755, Intel Xeon).", "r²SCAN+rVV10 points that relax a cluster, in the DFT code, 2 runs (105 atoms): 79 to 201 s each on 8 vCPUs (AMD EPYC, Intel Xeon).", "r²SCAN+rVV10 points that relax a cluster (first steps chosen on PET-OMat-S v1.0.0, corrected to them), in the DFT code, 3 runs (105 atoms): 250 to 853 s each on 8 vCPUs (AMD EPYC, Intel Xeon).", "r²SCAN+rVV10 points that relax a cluster (first steps chosen on PET-MAD-S v1.6.0, corrected to them), in the DFT code, 2 runs (105 atoms): 87 to 101 s each on 8 vCPUs (AMD EPYC).", "r²SCAN+rVV10 points that relax a cluster, with the search for lower states, in the DFT code (105 atoms): 765 s on 16 vCPUs (AMD EPYC).", "r²SCAN+rVV10 points that relax a cluster, with the search for lower states (first steps chosen on PET-OMat-S v1.0.0, corrected to them), in the DFT code, 2 runs (105 atoms): 781 to 875 s each on 16 vCPUs (Intel Xeon).", "r²SCAN+rVV10 points that relax a cluster, with the search for lower states (first steps chosen on PET-MAD-S v1.6.0, corrected to them), in the DFT code (105 atoms): 844 s on 16 vCPUs (Intel Xeon).", "PBEsol points that relax a cluster, with the search for lower states (first steps chosen on PET-OMat-S v1.0.0, corrected to them), in the DFT code (105 atoms): 532 s on 16 vCPUs (Intel Xeon).", "rev-vdW-DF2 points that relax a cluster, with the search for lower states (first steps chosen on PET-OMat-S v1.0.0, corrected to them), in the DFT code (105 atoms): 389 s on 16 vCPUs (Intel Xeon).", "HSE06+D3(BJ) single point of a cluster on its slab, with the search for lower states, in the DFT code, 2 runs (105 atoms): 54 to 66 s each on one H100.", "r²SCAN+rVV10 single points of a cluster lifted off its slab, with the search for lower states, in the DFT code, 2 runs (6 atoms): 311 to 392 s each on 8 vCPUs (AMD EPYC 9755, Intel Xeon).", "PBEsol points that relax a cluster, with the search for lower states (first steps chosen on PET-MAD-S v1.6.0, corrected to them), in the DFT code (105 atoms): 507 s on 16 vCPUs (Intel Xeon).", "rev-vdW-DF2 points that relax a cluster, with the search for lower states (first steps chosen on PET-MAD-S v1.6.0, corrected to them), in the DFT code (105 atoms): 239 s on 16 vCPUs (AMD EPYC)."]}